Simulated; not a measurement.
{"formula": "Ba2AuO3", "space_group": "Cmcm", "property": "effective masses", "method": {"name": "r²SCAN without spin–orbit coupling or phonons, as the bare bands' conductivity masses, averaged over each edge's carriers at 300 K", "program": "The DFT code and BoltzTraP2 26.3.1"}, "notes": ["A carrier's mass is the harmonic mean over directions.", "The distance to the next band is the least at one k-point, among the states within 0.1 eV of the edge.", "Spin–orbit coupling on its heavy atoms can change the masses markedly.", "Coordinates of k are in the reciprocal axes of the conventional cell.", "The remaining notes are on the crystal's structure and ground state.", "In our tests on compounds of Rh, Ir, Pd, Pt or Au with oxygen or a halogen, the gap in r²SCAN was typically 30 to 50% narrower than HSE06's, which may itself be too wide."], "caution": "Some of these results are doubtful; see the notes after them.", "structure": {"cell": {"a": 13.078, "b": 5.909, "c": 11.496}, "sites": [["Ba", "8e", 0.3554, 0, 0], ["Ba", "8g", 0.1449, 0.0725, 0.25], ["Au", "4a", 0, 0, 0], ["Au", "4c", 0, 0.6187, 0.25], ["O", "8e", 0.1559, 0, 0], ["O", "8f", 0, 0.2635, 0.109], ["O", "8g", 0.1566, 0.6043, 0.25]], "relaxed_in": "r²SCAN", "starting_structure": "a guess, made by putting other elements into another crystal's structure, and relaxing or resizing it with learned potentials"}, "values": {"electron_mass_mₑ": 1.2, "electron_masses_by_direction_mₑ": {"along c": 0.91, "along a": 1.3, "along b": 1.6}, "electron_density_of_states_mass_mₑ": 2.1, "effective_density_of_conduction_states_at_300_K_per_cm3": 7.6e+19, "conduction_bottom_at": "near k = (1, 0, 0.39)", "distance_to_the_next_conduction_band_eV": 0.0, "hole_mass_mₑ": 5.0, "hole_masses_by_direction_mₑ": {"along b": 2.1, "along c": 11, "along a": 30}, "hole_density_of_states_mass_mₑ": 9.6, "effective_density_of_valence_states_at_300_K_per_cm3": 7.4e+20, "valence_top_at": "zone-boundary point k = (1, 0, 0)", "distance_to_the_next_valence_band_eV": 0.0}, "ground_state": {"method": "r²SCAN", "program": "dft", "energy_above_hull_meV_per_atom": 0, "magnetic_order": "none"}, "notes_on_the_results": {"notes": ["The valence band comes within 0.02 eV of its top at a point near k = (1, 0, 0.39) too.", "Two bands meet at the valence top, to within 5 meV.", "HSE06 puts the valence top near k = (0, 0.33, 0), so the holes' masses may differ from these."], "on_the_method": {"known_error": "We have no test on bands as narrow as its holes', whose masses depend strongly on the functional, and whose real carriers often hop as small polarons."}}, "run_times": {"this_property": ["r²SCAN single point with band energies, 6 runs (24 atoms, 24 k-points): from 18 s (bands at 34 k-points) to 43 s (bands at 320 k-points) on 16 vCPUs (AMD EPYC), summing to 3.4 min.", "r²SCAN single point with band energies (24 atoms, 24 k-points, bands at 1 k-point): 18 s on 4 vCPUs (AMD EPYC).", "BoltzTraP2, band interpolation and Boltzmann transport (24 atoms, 11 bands, 647 irreducible k-points): 16 s on 4 vCPUs (AMD EPYC).", "Together these used 57 vCPU-minutes."]}}